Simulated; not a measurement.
{"formula": "V2CSe2", "space_group": "R-3m", "property": "magnetic ground state among collinear orders", "method": {"name": "r²SCAN+rVV10", "program": "dft", "known_error": "On metals of V to Ni other than oxides and halides in our tests, it told rightly whether a magnet has a net moment or is an antiferromagnet in 82 of 96, made strong magnets' net moments 14% too large on average, and gave moments to 13 of 22 that have no magnetic order. Its competing phases and elements may have used any of our builds. Put on one zero, their energies agreed within 0.13 meV per atom in nine of ten, but about one magnetic run in fifty ended in another state."}, "notes": ["The moments are spins alone, and a site's is that within a sphere whose radius is about 0.4 of its atom's shortest bond.", "Plain r²SCAN's moments in the antiferromagnetic metals that we tested were about right where the measured ones are large, but 1 to 2 μB too high where those are about 2 μB or less. Plain r²SCAN also gives moments, small or large, to many metals that have no magnetic order."], "caution": "Some of these results are doubtful; see the notes after them.", "structure": {"cell": {"a": 3.12, "c": 26.925}, "sites": [["V", "6c", 0, 0, 0.3724], ["C", "3a", 0, 0, 0], ["Se", "6c", 0, 0, 0.2306]], "relaxed_in": "r²SCAN+rVV10", "starting_structure": "a guess, made by putting other elements into a structure that a learned potential had relaxed, and scaling its cell"}, "values": {"magnetic_order": "antiferromagnetic", "kind_of_order_is_decided_in_this_method": false, "net_moment_μB_per_formula_unit": 0.0, "site_moments_μB": {"V": [0.21, -0.21]}, "list_of_orders": [{"order": "the ground state's order (spins opposed in 1/3 of the V–V pairs at 2.77 Å)", "energy_meV_per_magnetic_atom": -0.9}, {"order": "no moments", "energy_meV_per_magnetic_atom": 0}]}, "ground_state": {"method": "r²SCAN+rVV10", "program": "dft", "energy_above_hull_meV_per_atom": 108}, "notes_on_the_results": {"notes": ["By their coarse meshes of k-points, the list's energies can be several meV off.", "The magnetic order is undecided, since the lowest states are too close to rank with confidence. The values are for one of them. Spins are opposed in 1/3 of the V–V pairs at 2.77 Å and in 2/3 at 3.12 Å. DFT often gives a metal weak moments that the real one lacks, so this one's may not be real.", "This is the lowest state found from nine collinear starts. The list's distances and energies, per V, are from rougher runs with fewer k-points, on the structure relaxed from parallel spins. With the two compared states relaxed and with the full k-points, this state lies 0.8 meV per V below the state without moments."]}}